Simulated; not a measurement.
{"formula": "Ta3MnAl2C", "space_group": "Fd-3m", "property": "orbital make-up of the electronic states", "method": {"name": "r²SCAN, with Löwdin's projections of the states", "program": "our DFT code", "known_error": "In our tests on 61 crystals, our DFT code and VASP agreed within 0.05 eV on a centre and 1 point on a share nine times in ten, but another choice of orbitals often changes a share by 10 to 60% of itself, and typically moves a centre by 0.1 eV, or by 0.3 for an early metal's d and 0.7 for a metal's p."}, "notes": ["Our DFT code projects the states on free atoms' orbitals, made orthogonal by Löwdin's method, and our own script averages over energy, so counts and shares are approximate.", "A shell's centre is the mean energy of the middle 80% of its filled states, over all its element's atoms, and its marks are the means around their 10% and 90% points. Its count includes its share of the bonds, so a formally empty shell has one too.", "Energies are from the Fermi level, and states are counted down to −12 eV, or −17 for Ta 5d, Al 3p and C 2p. A shell may have gaps between its marks, so its centre is a mean and needn't be a level. Weight in a distant band can pull a mark far out, and the centre too.", "Densities of states are of both spins, and are converged to about 5%, except beside narrow peaks and in dips. Those at the Fermi level are averaged over about 0.1 eV, so beside a steep edge they take in its tail.", "The rest of the states lies in shells that aren't named, such as most elements' outer s, or in no orbital, as between the atoms. Most metals' empty p shells aren't projected on, so their neighbours' counts and shares take in part of that weight.", "These states are calculated without spin–orbit coupling, which would split Ta 5d.", "The remaining notes are on the crystal's structure and ground state.", "r²SCAN can give a metal moments that are too large, or that the real one lacks, and can choose the wrong order."], "caution": "The crystal's structure or ground state is in some doubt; see the notes after the results.", "structure": {"origin_choice": 2, "cell": {"a": 11.657}, "sites": [["Ta", "48f", 0.4346, 0.125, 0.125], ["Mn", "16c", 0, 0, 0], ["Al", "32e", 0.209, 0.209, 0.209], ["C", "16d", 0.5, 0.5, 0.5]], "relaxed_in": "r²SCAN", "starting_structure": "a guess, made by putting other elements into another crystal's structure, and relaxing or resizing it with learned potentials"}, "values": {"filled_shells": {"Ta 5d": {"electrons_per_atom": 4.0, "centre_eV": -2.9, "lower_mark_eV": -6.8, "upper_mark_eV": -0.8}, "Mn 3d": {"electrons_per_atom": 5.8, "centre_eV": -2.61, "lower_mark_eV": -4.3, "upper_mark_eV": -0.8}, "Al 3p": {"electrons_per_atom": 2.5, "centre_eV": -3.5, "lower_mark_eV": -7.3, "upper_mark_eV": -1.1}, "C 2p": {"electrons_per_atom": 3.3, "centre_eV": -4.65, "lower_mark_eV": -6.7, "upper_mark_eV": -2.6}}, "states_at_the_fermi_level_per_eV_per_atom": 0.28, "mean_states_per_eV_per_atom_in_ranges_from_the_fermi_level": {"−1.5 to 0 eV": 0.53, "−0.3 to 0 eV": 0.35, "0 to 0.3 eV": 0.38, "0 to 1.5 eV": 0.54}, "shares_at_the_fermi_level_percent": {"Ta 5d": 57, "Mn 3d": 26, "Al 3p": 7, "C 2p": 3, "the rest": 6}, "states_at_the_fermi_level_per_eV_per_atom_of_its_element": {"Ta 5d": 0.37, "Mn 3d": 0.51, "Al 3p": 0.071, "C 2p": 0.056}}, "ground_state": {"method": "r²SCAN", "program": "our DFT code", "energy_above_hull_meV_per_atom": 0, "magnetic_order": "ferromagnetic", "kind_of_order_is_decided_in_this_method": false}, "notes_on_the_results": {"notes": ["Within 1.5 eV of the Fermi level the density of states, per eV and atom and averaged over about 0.1 eV, is highest (0.77) at −1.45 eV. Within 1.5 eV of the Fermi level it is lowest (0.28) at the Fermi level.", "The remaining notes are on the crystal's structure and ground state.", "The magnetic order is undecided, since the lowest states are too close to rank with confidence."]}, "run_times": {"this_property": ["Our DFT code, r²SCAN single point with density of states (28 atoms, 6×6×6 k-mesh, 10×10×10 k-mesh for the density of states, spin-polarised): 94 s on 16 vCPUs (Intel Xeon)."]}}